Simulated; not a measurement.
{"formula": "Ca6N2Se3", "space_group": "R-3c", "property": "infrared spectrum", "method": {"name": "r²SCAN, from the harmonic vibrations at Γ and the Born charges", "program": "dft", "known_error": "In our tests of r²SCAN on 200 measured infrared and Raman lines of 41 crystals, half of the frequencies were within 1.6% and nine in ten within 7%, soft ones worst, but no intensity was compared with a measurement."}, "notes": ["By symmetry, the optical modes are 4A1g + 10Eg, seen in Raman spectra alone; 6A2u + 11Eu, seen in infrared spectra alone; and 5A1u + 6A2g, seen in neither.", "Only a few kinds of bond are examined in naming a mode's motion, so it may also stretch others.", "The lines are at their harmonic, transverse frequencies. Stability away from Γ wasn't calculated. Intensities are areas, averaged over directions and for a mole of the formula as it's written. A relative one has the largest as 100, and is null where symmetry forbids the line. Brackets give the direction of the field that is absorbed. Only the main shares of the kinetic energy are given.", "The remaining notes are on the crystal's structure and ground state.", "The gap in r²SCAN is typically 20 to 30% too narrow, by our tests."], "caution": "Some of these results are doubtful; see the notes after them.", "values": {"infrared_active_lines": 17, "strongest_line_cm-1": 339, "its_intensity_km_per_mol": 2447, "total_intensity_km_per_mol": 7712, "highest_polar_longitudinal_frequency_cm-1": 555, "lines": [{"frequency_cm-1": 99, "symmetry": "Eg", "relative_intensity": null, "raman_active": true, "kinetic_energy": "Ca 50%, Se 46%"}, {"frequency_cm-1": 100, "symmetry": "A2g", "relative_intensity": null, "raman_active": false, "kinetic_energy": "Se 99%"}, {"frequency_cm-1": 100, "symmetry": "A2u (∥ c)", "relative_intensity": 0, "raman_active": false, "kinetic_energy": "Ca 68%, Se 32%"}, {"frequency_cm-1": 102, "symmetry": "A1g", "relative_intensity": null, "raman_active": true, "kinetic_energy": "Ca 72%, Se 28%"}, {"frequency_cm-1": 105, "symmetry": "Eu (⊥ c)", "relative_intensity": 0, "raman_active": false, "kinetic_energy": "Se 96%"}, {"frequency_cm-1": 107, "symmetry": "Eg", "relative_intensity": null, "raman_active": true, "kinetic_energy": "Ca 92%"}, {"frequency_cm-1": 110, "symmetry": "Eg", "relative_intensity": null, "raman_active": true, "kinetic_energy": "Se 87%"}, {"frequency_cm-1": 112, "symmetry": "A2g", "relative_intensity": null, "raman_active": false, "kinetic_energy": "Ca 97%"}, {"frequency_cm-1": 114, "symmetry": "A1u", "relative_intensity": null, "raman_active": false, "kinetic_energy": "Ca 91%"}, {"frequency_cm-1": 120, "symmetry": "A1g", "relative_intensity": null, "raman_active": true, "kinetic_energy": "Se 72%, Ca 28%"}, {"frequency_cm-1": 121, "symmetry": "Eu (⊥ c)", "relative_intensity": 1, "raman_active": false, "kinetic_energy": "Ca 51%, Se 45%"}, {"frequency_cm-1": 126, "symmetry": "A2u (∥ c)", "relative_intensity": 10, "raman_active": false, "kinetic_energy": "Se 72%, Ca 27%"}, {"frequency_cm-1": 129, "symmetry": "A2u (∥ c)", "relative_intensity": 6, "raman_active": false, "kinetic_energy": "Ca 50%, Se 49%"}, {"frequency_cm-1": 130, "symmetry": "Eg", "relative_intensity": null, "raman_active": true, "kinetic_energy": "Se 64%, Ca 35%"}, {"frequency_cm-1": 136, "symmetry": "A2g", "relative_intensity": null, "raman_active": false, "kinetic_energy": "Se 97%"}, {"frequency_cm-1": 137, "symmetry": "A1u", "relative_intensity": null, "raman_active": false, "kinetic_energy": "Se 88%"}, {"frequency_cm-1": 138, "symmetry": "Eu (⊥ c)", "relative_intensity": 8, "raman_active": false, "kinetic_energy": "Se 60%, Ca 39%"}, {"frequency_cm-1": 141, "symmetry": "Eg", "relative_intensity": null, "raman_active": true, "kinetic_energy": "Se 90%"}, {"frequency_cm-1": 144, "symmetry": "Eu (⊥ c)", "relative_intensity": 32, "raman_active": false, "kinetic_energy": "Ca 66%, Se 33%"}, {"frequency_cm-1": 150, "symmetry": "Eu (⊥ c)", "relative_intensity": 12, "raman_active": false, "kinetic_energy": "Ca 84%, Se 15%"}, {"frequency_cm-1": 184, "symmetry": "A2g", "relative_intensity": null, "raman_active": false, "kinetic_energy": "Ca 98%"}, {"frequency_cm-1": 189, "symmetry": "Eu (⊥ c)", "relative_intensity": 0, "raman_active": false, "kinetic_energy": "Ca 100%"}, {"frequency_cm-1": 190, "symmetry": "Eg", "relative_intensity": null, "raman_active": true, "kinetic_energy": "Ca 98%"}, {"frequency_cm-1": 203, "symmetry": "A1u", "relative_intensity": null, "raman_active": false, "kinetic_energy": "Ca 94%"}, {"frequency_cm-1": 213, "symmetry": "Eg", "relative_intensity": null, "raman_active": true, "kinetic_energy": "Ca 96%"}, {"frequency_cm-1": 220, "symmetry": "Eu (⊥ c)", "relative_intensity": 0, "raman_active": false, "kinetic_energy": "Ca 96%"}, {"frequency_cm-1": 231, "symmetry": "Eg", "relative_intensity": null, "raman_active": true, "kinetic_energy": "Ca 99%"}, {"frequency_cm-1": 236, "symmetry": "Eg", "relative_intensity": null, "raman_active": true, "kinetic_energy": "Ca 91%"}, {"frequency_cm-1": 253, "symmetry": "A2u (∥ c)", "relative_intensity": 6, "raman_active": false, "kinetic_energy": "Ca 92%"}, {"frequency_cm-1": 265, "symmetry": "Eu (⊥ c)", "relative_intensity": 0, "raman_active": false, "kinetic_energy": "Ca 96%"}, {"frequency_cm-1": 267, "symmetry": "A1g", "relative_intensity": null, "raman_active": true, "kinetic_energy": "Ca 100%"}, {"frequency_cm-1": 304, "symmetry": "A1u", "relative_intensity": null, "raman_active": false, "kinetic_energy": "Ca 99%"}, {"frequency_cm-1": 305, "symmetry": "A2g", "relative_intensity": null, "raman_active": false, "kinetic_energy": "Ca 92%", "motion": "stretches Ca–N"}, {"frequency_cm-1": 311, "symmetry": "Eu (⊥ c)", "relative_intensity": 14, "raman_active": false, "kinetic_energy": "N 98%", "motion": "stretches Ca–N"}, {"frequency_cm-1": 339, "symmetry": "A2u (∥ c)", "relative_intensity": 100, "raman_active": false, "kinetic_energy": "N 85%, Ca 15%", "motion": "stretches Ca–N"}, {"frequency_cm-1": 340, "symmetry": "A1g", "relative_intensity": null, "raman_active": true, "kinetic_energy": "Ca 100%"}, {"frequency_cm-1": 350, "symmetry": "Eg", "relative_intensity": null, "raman_active": true, "kinetic_energy": "N 82%, Ca 17%", "motion": "stretches Ca–N"}, {"frequency_cm-1": 440, "symmetry": "Eu (⊥ c)", "relative_intensity": 84, "raman_active": false, "kinetic_energy": "N 90%", "motion": "stretches Ca–N"}, {"frequency_cm-1": 443, "symmetry": "Eu (⊥ c)", "relative_intensity": 35, "raman_active": false, "kinetic_energy": "N 93%", "motion": "stretches Ca–N"}, {"frequency_cm-1": 446, "symmetry": "A2g", "relative_intensity": null, "raman_active": false, "kinetic_energy": "N 91%", "motion": "stretches Ca–N"}, {"frequency_cm-1": 526, "symmetry": "A1u", "relative_intensity": null, "raman_active": false, "kinetic_energy": "N 95%", "motion": "stretches Ca–N"}, {"frequency_cm-1": 546, "symmetry": "A2u (∥ c)", "relative_intensity": 5, "raman_active": false, "kinetic_energy": "N 99%", "motion": "stretches Ca–N"}]}, "structure": {"cell": {"a": 11.372, "c": 12.855}, "sites": [["Ca", "36f", 0.0219, 0.1667, 0.3822], ["N", "6a", 0, 0, 0.25], ["N", "6b", 0, 0, 0], ["Se", "18e", 0.3741, 0, 0.25]], "relaxed_in": "r²SCAN", "starting_structure": "a guess, made by putting other elements into another crystal's structure, and relaxing or resizing it with learned potentials"}, "ground_state": {"method": "r²SCAN", "program": "dft", "energy_above_hull_meV_per_atom": 0, "magnetic_order": "none"}, "notes_on_the_results": {"notes": ["The second strongest line, at 440 cm⁻¹, is 84% as strong as the strongest, so a small error could make them change places.", "The Born charges, as means over directions and each element's atoms, are 2.29 for Ca, −3.35 for N and −2.35 for Se. A line's dipole needn't follow from the mean Born charges, since their principal values run from −3.96 to −2.74 for N."]}, "run_times": {"this_property": ["r²SCAN DFPT Γ-point phonons, permittivity and Born charges with their ground state (22 atoms, 54 k-points, further k-points of its own for the field's response): 1.7 min on 16 vCPUs (AMD EPYC)."]}}